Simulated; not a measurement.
{"formula": "BaNi2Al2", "space_group": "P4/nmm", "property": "Bader charges", "method": {"name": "r²SCAN, with Bader's analysis of the density", "program": "our DFT code", "known_error": "In our tests on over 100 crystals, our DFT code's and VASP's mean charges of an element differed by 0.01 e in the median, and by about 0.3 e at most, in perchlorates, where our DFT code's match a calculation with all the electrons."}, "notes": ["Sites are numbered by element in the order of the structure's list, and are given only where an element's atoms differ by 0.05 e or more.", "A Bader charge is not an oxidation state: in a salt it's usually smaller, and in an alloy it also counts how the atoms share the space.", "Our own script averages the atoms' charges, and gives any maximum of the density on a bond between two like atoms of a non-metal or metalloid to those atoms.", "Electrons between the atoms, as in an electride, count as an atom's unless the density has a maximum there."], "caution": "The crystal's structure or ground state is in some doubt; see the notes after the results.", "values": {"mean_charges_e": {"Ba": 1.18, "Ni": -1.77, "Al": 1.18}, "charges_of_unlike_sites_e": {"Ni1": -1.54, "Ni2": -2.0, "Al1": 1.37, "Al2": 0.99}, "mean_basin_volumes_Å3": {"Ba": 26.5, "Ni": 24.8, "Al": 12.7}}, "structure": {"origin_choice": 2, "cell": {"a": 4.172, "c": 11.684}, "sites": [["Ba", "2c", 0.25, 0.25, 0.2495], ["Ni", "2a", 0.75, 0.25, 0], ["Ni", "2c", 0.25, 0.25, 0.6072], ["Al", "2b", 0.75, 0.25, 0.5], ["Al", "2c", 0.25, 0.25, 0.9086]], "relaxed_in": "r²SCAN", "starting_structure": "a guess, made by putting other elements into a known structure and scaling its cell"}, "ground_state": {"method": "r²SCAN", "program": "our DFT code", "energy_above_hull_meV_per_atom": 305, "magnetic_order": "none"}, "notes_on_the_results": {"notes": ["The remaining notes are on the crystal's structure and ground state.", "The crystal's relaxation moved far from the starting structure."]}, "run_times": {"this_property": ["Our DFT code, r²SCAN single point with Bader charges (10 atoms, 432 k-points): 41 s on 4 vCPUs (AMD EPYC)."]}}